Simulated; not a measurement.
{"material": "Cmcm ZrGe₂(010) on I4/mmm SnF₄(001)", "family": "metals on semiconductors and insulators", "design": {"substrate": "SnF4", "film": "ZrGe2", "fit": 1}, "method": "One abrupt interface between two stoichiometric slabs in vacuum, at 0 K, with the film strained to the substrate. Each crystal was relaxed beforehand in r²SCAN+rVV10 in VASP. The learned potential PET-MAD ranked its faces and endings, and with D3 chose the arrangement, and but for a ferromagnet set the film's thinning and inner displacements and each slab's far face, which DFT holds as they are. r²SCAN+rVV10 in our DFT code (PAW, 480 eV, dipole correction) relaxed up to 6 Å on each side of the interface, and the same atoms of each slab alone, for up to three pairs of endings. The values are those of the pair with the highest work of separation less what its two cuts cost in the potential. Band edges are those of the unstrained bulk crystals in HSE06, plus any spin–orbit shift from r²SCAN in VASP, lined up by the atoms' potentials in each slab's middle, and followed to the interface along any field there.", "check_against_measurements": {"summary": "The barriers were compared with published measurements on 249 pairs, whatever face was measured and with a pair's two barriers related by its measured gap, and were 0.45 eV off for electrons and 0.53 for holes (root mean square), with the largest misses on wide gaps. Their differences between two substrates under one metal beat predicting none, though for electrons only narrowly without the gaps of over 5 eV, but those between two metals on one substrate didn't: they were 0.44 eV off against 0.38, though 70% of those measured at 0.2 eV or more had the right sign. The works were compared with those of 62 pairs, mostly from liquid drops on ceramics or glass and then raised by 28% (the median by which the solid metals' calculated surface energies exceed their liquids' measured surface tensions), and were 0.76 J/m² too high on average, most of all on nitrides, SiC and diamond, and their differences were worse than predicting none (1.04 against 0.54 J/m²). The dipole is unchecked. Where two metals' barriers were calculated to differ by 0.65 eV or more, the measured difference was typically a third of that, so a ranking of metals is the calculation's, and may not hold in real contacts. The 25 electron barriers that were calculated at 0.6 eV or less, with 1.5 eV or more for holes, were 0.5 eV too low on average. About a fifth of the library was added after this comparison: most of its magnets, ordered alloys and semimetals, every crystal of over 24 atoms, and those with Pr, Nd or a noble gas. Eleven electron barriers with those metals, seven of them Cr's, were then 0.77 eV off, or 0.43 without Cr on BN, which was 2.2 eV too low. Three more were stopped unfinished.", "properties": {"electron barrier": {"bar": "missed, with an error in a change of substrate of 0.63 eV, against a bar of 0.40 and 1.31 for predicting no change", "least_change_taken_as_resolved": "0.65 eV"}, "hole barrier": {"bar": "missed, with an error in a change of substrate of 0.80 eV, against a bar of 0.40 and 1.71 for predicting no change", "least_change_taken_as_resolved": "0.8 eV"}}, "failed": {"a barrier's change between two metals on one substrate": "an error of 0.44 eV, against a bar of 0.40 and 0.38 for predicting no change", "work of separation": "an error in a change of 1.04 J/m², against a bar of 0.45 and 0.54 for predicting no change"}}, "warnings": ["Nothing tests whether the two crystals would react, or whether this interface could be grown. Other faces, endings or oxygen contents can give very different values."], "caution": "Some of these results are doubtful; see the notes after them.", "substrate": {"formula": "SnF4", "space_group": "I4/mmm", "lattice_lengths_A": [4.065, 4.065, 7.606], "face": "(001)", "cells_in_the_ending": 1, "outer_planes_before_relaxing": "F, SnF₂ at 1.9 Å", "hse06_gap_eV": 5.54, "spin_orbit_coupling_included": true, "bare_ionisation_energy_eV": 12.5, "bare_electron_affinity_eV": 6.96}, "film": {"formula": "ZrGe2", "space_group": "Cmcm", "lattice_lengths_A": [3.81, 15.131, 3.762], "face": "(010)", "cells_in_the_ending": 1, "outer_planes_before_relaxing": "Zr, Ge at 0.7 Å, Ge at 2.5 Å", "bare_work_function_eV": 3.83}, "fit": "5 cells of ZrGe₂(010) on 4 of SnF₄(001), with [201] along [100], in 66.1 Å² and 160 atoms; the film is strained by −3.4% and −4.6% in the plane and +3.5% along its normal", "values": {"electron_barrier_eV": 0.14, "hole_barrier_eV": 5.4, "work_of_separation_J_per_m2": 2.24, "shortest_distance_across_A": 1.9, "interface_dipole_eV": -3.27}, "standard_errors": {"electron_barrier_eV": 0.2, "hole_barrier_eV": 0.2}, "definitions": {"electron_barrier_eV": "The substrate's conduction edge less the Fermi level.", "hole_barrier_eV": "The Fermi level less the substrate's valence edge.", "work_of_separation_J_per_m2": "The energy to part the interface into two relaxed slabs, with the film still strained.", "shortest_distance_across_A": "The shortest distance between an atom of the substrate and one of the film.", "interface_dipole_eV": "How far joining raises the film's levels against the substrate's, from where a common vacuum level puts them.", "standard_errors": "Rough allowances for tied endings, a field in a slab or charge in r²SCAN's bands. They aren't statistical, and leave out the method's own error."}, "search": ["the learned potential PET-MAD, with D3's dispersion, relaxed 30 placings of 3 pairs of endings, and has a work of separation of 1.40 J/m² for this one", "SnF₄ ends, before relaxing and in one cell of its face, in F, SnF₂ at 1.9 Å", "ZrGe₂ ends, before relaxing and in one cell of its face, in Zr, Ge at 0.7 Å, Ge at 2.5 Å"], "other_endings": ["in the same DFT with ZrGe₂ ending in Ge, Zr at 0.7 Å, Ge₂ at 2.9 Å, which ranks 1.36 J/m² behind: electron barrier 0.10 eV, hole barrier 5.44 eV, dipole −2.61 eV and work of separation 0.77 J/m²", "in the same DFT with ZrGe₂ ending in Ge₂, Zr at 2.2 Å, Ge at 2.9 Å, which ranks 1.97 J/m² behind: electron barrier 0.08 eV, hole barrier 5.46 eV, dipole −1.82 eV and work of separation 0.27 J/m²"], "bonding": "shortest distance across 1.90 Å (Zr–F, the film's atom first); contacts within 1.17 times their covalent radii and 0.7 Å of both atoms' shortest: Zr–F 7.6 per nm² at 1.90–2.04 Å", "structure": {"cell_A": [[8.129, 0.0, 0.0], [0.0, 8.129, 0.0], [0.0, 0.0, 48.0]], "symbols": "F Sn F F F F Sn F F F F Sn F F F F Sn F F F F Sn F F F F Sn F F F F Sn F F F F Sn F F F F Sn F F F F Sn F F F F Sn F F F F Sn F F F F Sn F F F F Sn F F F F Sn F F F F Sn F F F F Sn F F F F Sn F F F F Sn F F F F Sn F F F Ge Ge Zr Ge Ge Zr Ge Ge Zr Ge Ge Zr Ge Ge Zr Ge Ge Zr Ge Ge Zr Ge Ge Zr Ge Ge Zr Ge Ge Zr Ge Ge Zr Ge Ge Zr Ge Ge Zr Ge Ge Zr Ge Ge Zr Ge Ge Zr Ge Ge Zr Ge Ge Zr Ge Ge Zr Ge Ge Zr", "substrate_atoms": 100, "positions_from_the_learned_potential_A": [[8.12, 0.0, 6.52], [8.13, 8.13, 8.4], [8.13, 2.03, 8.38], [2.03, 8.13, 8.38], [4.06, 4.07, 10.29], [2.03, 2.03, 10.42], [2.03, 2.03, 12.31], [2.03, 0.0, 12.31], [0.0, 2.03, 12.31], [2.03, 2.03, 14.21], [0.0, 0.0, 14.22], [0.0, 0.0, 16.12], [0.0, 2.03, 16.12], [2.03, 0.0, 16.12], [4.06, 4.06, 18.02], [2.03, 2.03, 18.02], [2.03, 2.03, 19.92], [2.03, 0.0, 19.92], [0.0, 2.03, 19.92], [2.05, 2.07, 21.85], [0.06, 0.01, 21.78], [0.04, 0.19, 23.69], [8.01, 2.23, 23.98], [2.07, 0.0, 24.16], [3.31, 2.95, 26.19], [8.12, 4.07, 6.52], [8.13, 4.06, 8.4], [8.13, 6.09, 8.38], [2.03, 4.06, 8.38], [4.06, 0.0, 10.29], [2.03, 6.1, 10.42], [2.03, 6.1, 12.31], [2.03, 4.06, 12.31], [0.0, 6.1, 12.31], [2.03, 6.1, 14.21], [0.0, 4.06, 14.22], [0.0, 4.06, 16.12], [0.0, 6.1, 16.12], [2.03, 4.06, 16.12], [4.06, 8.13, 18.02], [2.03, 6.1, 18.02], [2.03, 6.1, 19.92], [2.03, 4.06, 19.92], [0.0, 6.1, 19.92], [2.02, 6.07, 21.84], [8.11, 4.11, 21.71], [7.82, 4.27, 23.59], [8.04, 6.28, 24.16], [1.73, 4.17, 24.1], [4.66, 7.79, 26.15], [4.05, 0.0, 6.52], [4.06, 8.13, 8.4], [4.06, 2.03, 8.38], [6.09, 8.13, 8.38], [8.13, 4.07, 10.29], [6.1, 2.03, 10.42], [6.1, 2.03, 12.31], [6.1, 0.0, 12.31], [4.06, 2.03, 12.31], [6.1, 2.03, 14.21], [4.06, 0.0, 14.22], [4.06, 0.0, 16.12], [4.06, 2.03, 16.12], [6.1, 0.0, 16.12], [8.13, 4.06, 18.02], [6.1, 2.03, 18.02], [6.1, 2.03, 19.92], [6.1, 0.0, 19.92], [4.06, 2.03, 19.92], [6.09, 2.04, 21.83], [4.04, 8.05, 21.75], [4.1, 8.0, 23.66], [4.0, 1.91, 23.93], [6.13, 0.04, 24.01], [6.96, 4.31, 26.18], [4.05, 4.07, 6.52], [4.06, 4.06, 8.4], [4.06, 6.09, 8.38], [6.09, 4.06, 8.38], [8.13, 0.0, 10.29], [6.1, 6.1, 10.42], [6.1, 6.1, 12.31], [6.1, 4.06, 12.31], [4.06, 6.1, 12.31], [6.1, 6.1, 14.21], [4.06, 4.06, 14.22], [4.06, 4.06, 16.12], [4.06, 6.1, 16.12], [6.1, 4.06, 16.12], [8.13, 8.13, 18.02], [6.1, 6.1, 18.02], [6.1, 6.1, 19.92], [6.1, 4.06, 19.92], [4.06, 6.1, 19.92], [6.13, 6.09, 21.85], [4.0, 4.08, 21.64], [3.74, 3.95, 23.53], [3.94, 5.99, 24.07], [5.8, 4.07, 23.9], [0.06, 0.77, 26.16], [3.3, 6.79, 41.48], [4.12, 1.1, 41.48], [2.49, 0.28, 39.15], [4.93, 7.6, 38.45], [4.12, 1.09, 36.67], [3.3, 6.78, 35.84], [1.68, 5.97, 33.62], [2.49, 0.28, 33.62], [4.12, 1.1, 31.41], [3.31, 6.78, 30.56], [2.48, 0.3, 28.79], [1.68, 5.97, 28.38], [0.05, 5.16, 41.48], [0.86, 7.6, 41.48], [7.37, 6.78, 39.15], [1.68, 5.97, 38.45], [0.86, 7.6, 36.67], [0.05, 5.16, 35.84], [6.56, 4.34, 33.62], [7.37, 6.78, 33.62], [0.86, 7.6, 31.42], [0.04, 5.15, 30.56], [7.33, 6.78, 28.77], [6.61, 4.34, 28.09], [4.93, 3.54, 41.48], [5.74, 5.97, 41.48], [4.12, 5.16, 39.15], [6.55, 4.35, 38.45], [5.74, 5.97, 36.67], [4.93, 3.53, 35.84], [3.3, 2.72, 33.62], [4.12, 5.16, 33.62], [5.74, 5.97, 31.42], [4.93, 3.54, 30.54], [4.16, 5.18, 28.74], [3.31, 2.75, 28.1], [1.68, 1.91, 41.48], [2.49, 4.35, 41.48], [0.86, 3.53, 39.15], [3.3, 2.72, 38.45], [2.49, 4.34, 36.67], [1.68, 1.91, 35.84], [0.05, 1.09, 33.62], [0.87, 3.53, 33.62], [2.49, 4.34, 31.42], [1.67, 1.9, 30.57], [0.88, 3.5, 28.79], [0.05, 1.05, 28.1], [6.55, 0.29, 41.48], [7.37, 2.72, 41.48], [5.74, 1.91, 39.15], [0.05, 1.09, 38.45], [7.37, 2.72, 36.67], [6.55, 0.28, 35.84], [4.93, 7.6, 33.62], [5.74, 1.91, 33.62], [7.36, 2.72, 31.41], [6.55, 0.28, 30.54], [5.76, 1.92, 28.78], [4.89, 7.63, 28.09]], "relaxed_positions_A": [[8.12, 0.0, 6.52], [8.13, 8.13, 8.4], [8.13, 2.03, 8.38], [2.03, 8.13, 8.38], [4.06, 4.07, 10.29], [2.03, 2.03, 10.42], [2.03, 2.03, 12.31], [2.03, 0.0, 12.31], [0.0, 2.03, 12.31], [2.03, 2.03, 14.21], [0.0, 0.0, 14.22], [0.0, 0.0, 16.12], [0.0, 2.03, 16.12], [2.03, 0.0, 16.12], [4.06, 4.06, 18.02], [2.03, 2.03, 18.02], [2.03, 2.03, 19.92], [2.03, 0.0, 19.92], [0.0, 2.03, 19.92], [1.99, 1.97, 21.84], [-0.29, -0.11, 21.68], [0.25, 0.06, 23.58], [8.03, 2.74, 23.98], [2.53, -0.54, 24.57], [3.26, 2.89, 26.17], [8.12, 4.07, 6.52], [8.13, 4.06, 8.4], [8.13, 6.09, 8.38], [2.03, 4.06, 8.38], [4.06, 0.0, 10.29], [2.03, 6.1, 10.42], [2.03, 6.1, 12.31], [2.03, 4.06, 12.31], [0.0, 6.1, 12.31], [2.03, 6.1, 14.21], [0.0, 4.06, 14.22], [0.0, 4.06, 16.12], [0.0, 6.1, 16.12], [2.03, 4.06, 16.12], [4.06, 8.13, 18.02], [2.03, 6.1, 18.02], [2.03, 6.1, 19.92], [2.03, 4.06, 19.92], [0.0, 6.1, 19.92], [2.06, 6.15, 21.83], [8.3, 4.14, 21.65], [7.03, 4.13, 23.07], [7.71, 5.75, 23.93], [1.54, 5.62, 26.14], [4.74, 7.93, 26.05], [4.05, 0.0, 6.52], [4.06, 8.13, 8.4], [4.06, 2.03, 8.38], [6.09, 8.13, 8.38], [8.13, 4.07, 10.29], [6.1, 2.03, 10.42], [6.1, 2.03, 12.31], [6.1, 0.0, 12.31], [4.06, 2.03, 12.31], [6.1, 2.03, 14.21], [4.06, 0.0, 14.22], [4.06, 0.0, 16.12], [4.06, 2.03, 16.12], [6.1, 0.0, 16.12], [8.13, 4.06, 18.02], [6.1, 2.03, 18.02], [6.1, 2.03, 19.92], [6.1, 0.0, 19.92], [4.06, 2.03, 19.92], [6.27, 2.38, 21.87], [4.28, 7.95, 21.98], [4.31, 7.95, 23.91], [3.81, 1.72, 23.89], [6.22, 0.28, 23.98], [6.71, 4.36, 26.15], [4.05, 4.07, 6.52], [4.06, 4.06, 8.4], [4.06, 6.09, 8.38], [6.09, 4.06, 8.38], [8.13, 0.0, 10.29], [6.1, 6.1, 10.42], [6.1, 6.1, 12.31], [6.1, 4.06, 12.31], [4.06, 6.1, 12.31], [6.1, 6.1, 14.21], [4.06, 4.06, 14.22], [4.06, 4.06, 16.12], [4.06, 6.1, 16.12], [6.1, 4.06, 16.12], [8.13, 8.13, 18.02], [6.1, 6.1, 18.02], [6.1, 6.1, 19.92], [6.1, 4.06, 19.92], [4.06, 6.1, 19.92], [6.14, 5.7, 21.87], [4.05, 3.97, 21.76], [3.19, 3.93, 23.55], [4.6, 6.02, 24.05], [5.4, 3.69, 24.02], [-0.06, 0.99, 26.16], [3.25, 6.79, 41.45], [4.07, 1.09, 41.45], [2.44, 0.28, 39.13], [4.88, 7.59, 38.42], [4.07, 1.09, 36.65], [3.25, 6.78, 35.82], [1.63, 5.97, 33.6], [2.44, 0.28, 33.6], [4.07, 1.09, 31.39], [3.26, 6.78, 30.52], [2.43, 0.27, 28.72], [1.62, 5.93, 28.01], [0.0, 5.16, 41.45], [0.81, 7.6, 41.45], [7.32, 6.78, 39.13], [1.63, 5.97, 38.42], [0.81, 7.59, 36.65], [0.0, 5.15, 35.82], [6.51, 4.34, 33.6], [7.32, 6.78, 33.6], [0.82, 7.59, 31.39], [-0.01, 5.16, 30.55], [7.31, 6.78, 28.72], [6.52, 4.34, 28.05], [4.88, 3.53, 41.45], [5.69, 5.97, 41.45], [4.07, 5.15, 39.13], [6.5, 4.34, 38.42], [5.69, 5.97, 36.65], [4.88, 3.53, 35.82], [3.25, 2.71, 33.6], [4.07, 5.15, 33.6], [5.69, 5.97, 31.39], [4.87, 3.54, 30.54], [4.08, 5.18, 28.71], [3.25, 2.73, 28.08], [1.63, 1.91, 41.45], [2.44, 4.34, 41.45], [0.81, 3.53, 39.13], [3.25, 2.72, 38.42], [2.44, 4.34, 36.65], [1.63, 1.9, 35.82], [0.0, 1.09, 33.6], [0.82, 3.53, 33.6], [2.44, 4.34, 31.39], [1.64, 1.89, 30.57], [0.81, 3.51, 28.81], [-0.0, 1.09, 28.08], [6.5, 0.28, 41.45], [7.32, 2.72, 41.45], [5.69, 1.9, 39.13], [0.0, 1.09, 38.42], [7.32, 2.71, 36.65], [6.5, 0.28, 35.82], [4.88, 7.59, 33.6], [5.69, 1.9, 33.6], [7.32, 2.72, 31.39], [6.51, 0.27, 30.53], [5.69, 1.91, 28.76], [4.87, 7.62, 28.07]], "largest_force_eV_per_A": 0.024}, "notes_on_the_results": {"known_limit": "The crystals have begun to react or mix, which the values include, where atoms have lost at least half of their shortest bonds to their own crystal and are bonded to the other: 4 F of SnF₄ (from Sn to Zr). Against measurements of liquid metals on crystals with a gap, this method's works of separation did worse than predicting no change. They are those of ideal, clean faces, and can be many times the measured ones, above all on diamond, SiC and nitrides. Where a line on other endings gives only their values, their warnings weren't printed. Such an ending may have a field, charge in its bands, next to no gap or rearranged atoms, as about half of those in a test of junctions did. Our DFT code often warns that a k-mesh, which is shifted off Γ, lacks the crystal's symmetry. For 107 bulk crystals with that warning, the HSE06 gaps were within 0.1 eV of VASP's. Its effect on the slabs is untested.", "warnings": ["The Fermi level has reached r²SCAN's own conduction band, whose carriers hold it back, so the barriers are less sure. The edges are read just behind the relaxed atoms.", "The interface has rearranged, moving an atom of F in SnF₄ by 2.9 Å. The work includes that, and another search could end elsewhere."]}, "run_times": ["structure search with the learned potential PET-MAD and D3 (160 atoms): 563 s on 16 vCPUs (AMD EPYC).", "r²SCAN+rVV10 potentials and edges of a bulk crystal in our DFT code (5 atoms): 5 s on 16 vCPUs (AMD EPYC).", "HSE06 band edges of a bulk crystal in our DFT code (5 atoms): 6 s on 16 vCPUs (AMD EPYC).", "r²SCAN+rVV10 relaxation of a slab in our DFT code, 9 runs (60 to 160 atoms): 68 to 2,027 s each on 16 vCPUs (AMD EPYC, Intel Xeon).", "r²SCAN+rVV10 single point of a slab in our DFT code, 6 runs (60 to 160 atoms): 51 to 518 s each on 16 vCPUs (AMD EPYC, Intel Xeon).", "r²SCAN+rVV10 single point of a slab in our DFT code (160 atoms): 329 s on 60 vCPUs (AMD EPYC)."]}